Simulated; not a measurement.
{"formula": "Sr5Au6", "space_group": "Cmmm", "property": "Bader charges", "method": {"name": "r²SCAN, with Bader's analysis of the density", "program": "our DFT code", "known_error": "In our tests on over 100 crystals, our DFT code's and VASP's mean charges of an element differed by 0.01 e in the median, and by about 0.3 e at most, in perchlorates, where our DFT code's match a calculation with all the electrons."}, "notes": ["Sites are numbered by element in the order of the structure's list, and are given only where an element's atoms differ by 0.05 e or more.", "A Bader charge is not an oxidation state: in a salt it's usually smaller, and in an alloy it also counts how the atoms share the space.", "Our own script averages the atoms' charges, and gives any maximum of the density on a bond between two like atoms of a non-metal or metalloid to those atoms.", "Electrons between the atoms, as in an electride, count as an atom's unless the density has a maximum there.", "The values leave out spin–orbit coupling."], "values": {"mean_charges_e": {"Sr": 1.39, "Au": -1.16}, "charges_of_unlike_sites_e": {"Sr1": 1.48, "Sr2": 1.37, "Sr3": 1.36, "Au1": -1.31, "Au2": -1.24, "Au3": -0.92}, "mean_basin_volumes_Å3": {"Sr": 20.6, "Au": 35.3}}, "structure": {"cell": {"a": 4.617, "b": 32.05, "c": 4.256}, "sites": [["Sr", "2a", 0, 0, 0], ["Sr", "4i", 0, 0.3839, 0], ["Sr", "4j", 0, 0.1982, 0.5], ["Au", "4i", 0, 0.2782, 0], ["Au", "4j", 0, 0.0958, 0.5], ["Au", "4j", 0, 0.4574, 0.5]], "relaxed_in": "r²SCAN", "starting_structure": "a guess, made by putting other elements into another crystal's structure, and relaxing or resizing it with learned potentials"}, "ground_state": {"method": "r²SCAN", "program": "our DFT code", "energy_above_hull_meV_per_atom": 2, "magnetic_order": "none"}, "run_times": {"this_property": ["Our DFT code, r²SCAN single point with Bader charges (11 atoms, 288 k-points): 46 s on 4 vCPUs (AMD EPYC)."]}}